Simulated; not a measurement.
{"formula": "MgThN2", "space_group": "Pnma", "property": "elastic stiffness", "method": {"name": "r²SCAN, from the stresses under strains of about 1% with the atoms relaxed, at 0 K", "program": "dft", "known_error": "In our tests of r²SCAN on semiconductors and insulators without moments, the bulk modulus was typically 6% from the measured one (167 crystals), and the shear modulus 4%, mostly too high (57)."}, "notes": ["The constants are the independent ones, in Voigt's notation, with x along a and y in the plane of a and b.", "The first three moduli are a polycrystal's, as Hill's means of Reuss's and Voigt's bounds, and they give the sound speeds and the Debye temperature. The hydrostatic bulk modulus is a single crystal's, in the limit of zero pressure. The minimum conductivity is Cahill's estimate of what vibrations alone would carry in the same solid fully disordered, at high temperature, and isn't the crystal's.", "An elastically stable crystal can still have unstable vibrations.", "The values leave out spin–orbit coupling."], "structure": {"cell": {"a": 5.778, "b": 3.419, "c": 11.246}, "sites": [["Mg", "4c", 0.102, 0.25, 0.1012], ["Th", "4c", 0.398, 0.25, 0.8562], ["N", "4c", 0.2471, 0.25, 0.511], ["N", "4c", 0.3665, 0.25, 0.2497]], "relaxed_in": "r²SCAN", "starting_structure": "a guess, made by putting other elements into another crystal's structure, and relaxing or resizing it with learned potentials"}, "values": {"bulk_modulus_GPa": 157, "shear_modulus_GPa": 82.1, "young_modulus_GPa": 210, "poisson_ratio": 0.28, "elastically_stable": true, "elastic_constants_GPa": {"C11": 292, "C12": 68.5, "C13": 62.6, "C22": 324, "C23": 108, "C33": 327, "C44": 58.6, "C55": 63.4, "C66": 72.8}, "density_g_per_cm3": 8.5, "hydrostatic_bulk_modulus_GPa": 156, "bulk_modulus_bounds_GPa": [156, 158], "shear_modulus_bounds_GPa": [78.3, 85.8], "universal_anisotropy_index": 0.49, "bulk_over_shear_modulus": 1.91, "young_moduli_along_x_y_z_GPa": [272, 280, 285], "linear_compressibilities_along_x_y_z_per_TPa": [2.56, 1.9, 1.94], "longitudinal_sound_speed_km_per_s": 5.6, "transverse_sound_speed_km_per_s": 3.11, "mean_sound_speed_km_per_s": 3.46, "debye_temperature_K": 429, "minimum_lattice_thermal_conductivity_W_per_m_K": 1.1}, "ground_state": {"method": "r²SCAN", "program": "dft", "energy_above_hull_meV_per_atom": 0, "magnetic_order": "none"}, "notes_on_the_results": {"notes": ["The remaining notes are on the crystal's structure and ground state.", "At its size, the gap in r²SCAN is typically 20 to 40% too narrow, by our tests, and can be under half the real one."]}, "run_times": {"this_property": ["r²SCAN relaxation in a fixed cell for the elastic constants, 7 runs (16 atoms, 240 k-points): from 9 s (1 step) to 48 s (5 steps) on 16 vCPUs, summing to 3.1 min.", "r²SCAN single point for the elastic constants (16 atoms, 240 k-points): 34 s on 4 vCPUs (Intel Xeon).", "Together these used 52 vCPU-minutes."]}}